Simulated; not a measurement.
{"formula": "Ba3In2MoO9", "space_group": "Immm", "property": "elastic stiffness", "method": {"name": "r²SCAN, from the stresses under strains of about 1% with the atoms relaxed, at 0 K", "program": "dft", "known_error": "In our tests of r²SCAN on semiconductors and insulators without moments, the bulk modulus was typically 6% from the measured one (167 crystals), and the shear modulus 4%, mostly too high (57)."}, "notes": ["The constants are the independent ones, in Voigt's notation, with x along a and y in the plane of a and b.", "The first three moduli are a polycrystal's, as Hill's means of Reuss's and Voigt's bounds, and they give the sound speeds and the Debye temperature. The hydrostatic bulk modulus is a single crystal's, in the limit of zero pressure. The minimum conductivity is Cahill's estimate of what vibrations alone would carry in the same solid fully disordered, at high temperature, and isn't the crystal's.", "An elastically stable crystal can still have unstable vibrations.", "The remaining notes are on the crystal's structure and ground state.", "The gap in r²SCAN is typically 20 to 30% too narrow, by our tests."], "caution": "The crystal's structure or ground state is in some doubt; see the notes after the results.", "structure": {"cell": {"a": 5.889, "b": 8.325, "c": 17.669}, "sites": [["Ba", "4g", 0, 0.2345, 0], ["Ba", "8l", 0, 0.2583, 0.3375], ["In", "2b", 0, 0.5, 0.5], ["In", "2c", 0.5, 0.5, 0], ["In", "4i", 0, 0, 0.1702], ["Mo", "4j", 0.5, 0, 0.3335], ["O", "4h", 0, 0.2424, 0.5], ["O", "8l", 0, 0.2696, 0.1715], ["O", "8m", 0.2495, 0, 0.0872], ["O", "8m", 0.2631, 0, 0.2564], ["O", "8m", 0.2718, 0, 0.4096]], "relaxed_in": "r²SCAN", "starting_structure": "a guess, made by putting other elements into another crystal's structure, and relaxing or resizing it with learned potentials"}, "values": {"bulk_modulus_GPa": 140, "shear_modulus_GPa": 75.7, "young_modulus_GPa": 192, "poisson_ratio": 0.27, "elastically_stable": true, "elastic_constants_GPa": {"C11": 243, "C12": 88.4, "C13": 90.3, "C22": 241, "C23": 87.6, "C33": 242, "C44": 75.8, "C55": 77.3, "C66": 72.1}, "density_g_per_cm3": 6.76, "hydrostatic_bulk_modulus_GPa": 140, "bulk_modulus_bounds_GPa": [140, 140], "shear_modulus_bounds_GPa": [75.6, 75.7], "universal_anisotropy_index": 0.0, "bulk_over_shear_modulus": 1.85, "young_moduli_along_x_y_z_GPa": [195, 194, 194], "linear_compressibilities_along_x_y_z_per_TPa": [2.34, 2.43, 2.38], "longitudinal_sound_speed_km_per_s": 5.97, "transverse_sound_speed_km_per_s": 3.35, "mean_sound_speed_km_per_s": 3.72, "debye_temperature_K": 455, "minimum_lattice_thermal_conductivity_W_per_m_K": 1.2}, "ground_state": {"method": "r²SCAN", "program": "dft", "energy_above_hull_meV_per_atom": 0, "magnetic_order": "none"}, "notes_on_the_results": {"notes": ["The remaining notes are on the crystal's structure and ground state.", "Learned potentials relaxed some other structures of this formula and put them higher, and DFT didn't calculate them, so one may still be lower."]}, "run_times": {"this_property": ["r²SCAN relaxation in a fixed cell for the elastic constants, 7 runs (30 atoms, 48 k-points): from 15 s (3 steps) to 39 s (8 steps) on 16 vCPUs (AMD EPYC), summing to 3.6 min."]}}